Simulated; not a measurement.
{"property": "local vibrational modes of a defect", "host": "bixbyite Y₂O₃", "formula": "Y2O3", "defect": "Al on a site of Y paired with F on a site of O", "symbol": "Al_Y–F_O", "charge": "0", "space_group_of_the_host": "Ia-3", "series": ["Local modes of Al on a site of Y paired with another defect, in bixbyite Y₂O₃", "Local modes of Al_Y–F_O in bixbyite Y₂O₃, by charge", "Local modes of Al_Y–F_O(0) across hosts"], "method": "Every value is calculated by DFT, and not measured, in the plane-wave PAW program VASP 6.6.1, and is in the meta-GGA r²SCAN unless it's under another method's name. The cell has 80 sites, on the lattice of r²SCAN in our DFT code, with one mean-value k-point, a cutoff of 500 eV and the PAW files Al, F_GW_new, O_GW_new and Y_sv. Each run began with a rough one in PBEsol. The form and spin that it starts from were the lowest at this charge in HSE06, in a search of many sites, shapes and spins in our DFT code, on an earlier build, in which this charge is stable for some Fermi levels. That leaves out states whose carrier spreads into the host's bands. Such a search misses a lower form in about 4% of cases. r²SCAN relaxed that start, and moved each light atom (Al#1 and F#2) by ±0.02 Å along three axes. The other force constants began as the perfect supercell's in r²SCAN, with guessed springs for new bonds. Those that a local mode needs were then calculated, by further moves along it, until at least 95% of it lay along calculated moves. That analysis is by our own code. To compare methods, the screened hybrid HSE06 and the GGAs PBEsol and RPBE were each set to relax the defect in that cell, and to move it there along the highest of those modes, up to three (only the highest of a degenerate set), allowing for a small change in their shape. All keep that one lattice. Each method's own would change its values. There is no dispersion term, spin–orbit coupling, temperature or zero-point expansion of the lattice.", "lab_check": "For modes of heavier atoms, r²SCAN passed a check against 45 measured lines in semiconductors, with none in an oxide. It found no mode for one. Its harmonic values of the rest were 2.0% off on average and 9% at worst, and its changes between defects in one host were 8% off, with the right sign in 269 of the 270 that were over 3%. HSE06 was about 2% off, and PBEsol and RPBE 3 to 4% too low. Over both H and heavier atoms, 45 isotope shifts were 4.6% off. Most of the measured lines were read in abstracts, reviews and tables, and no mode in a gap of the host's bands was among them.", "known_error": "In 95 defects in oxides, nitrides and other crystals with wide gaps, a cell of about twice this size changed local modes by 0.5% on average and 2.6% at most, but for one that relaxed otherwise. A 2×2×2 k-mesh changed those of about 120 defects by 0.2% on average and 3% at most. Harder PAW files at 950 eV changed 115 defects' modes by 0.5% on average and 7% at most. Moving every atom changed three defects' by at most 0.2%. A mode near a band's edge can count as local in one cell and not in another, and one can be missed if it's weakly localised, above all in a gap, or if it lies mostly on a displaced neighbour. Under 1,000 cm⁻¹ HSE06's values, which come from its forces, are now and then rough. ", "definitions": "A local mode here lies outside the perfect crystal's phonon bands (over 1% above their top, or in a gap and 2.5% clear of them), and has at least 30% of its kinetic energy on the light atoms and their neighbours. The defect's other atoms may have modes of their own, which are given apart, and only where they were calculated and lie over 2% above the bands. The point group is that of the atoms within about 3 Å of the defect, to 0.05 Å. Modes that it makes degenerate are given as one, at their mean, since the cell's shape and its k-points can split them, and can lower the point group too. Wavenumbers are harmonic unless they're called anharmonic, and are for each element's commonest isotope. Whether a mode shows in infrared absorption or Raman scattering isn't calculated. A light atom's force constants and own wavenumbers are with every other atom held, along its three principal axes, and aren't lines of a spectrum. Its quartiles are those of the wavenumbers among which its kinetic energy along that axis is shared once all atoms move. Inside the host's bands these are rough, since they rest mostly on the perfect crystal's force constants, and are no sharp lines. A small v is a vacancy.", "notes": ["In the search this charge was stable over less than 0.15 eV of Fermi levels in HSE06, so it may not occur in equilibrium."], "structure_in_r²SCAN": {"shape": "One Al lies on a 6-fold site of Y, with 4 O at 1.83 to 1.88 Å. One F lies 0.36 Å from a 4-fold site of O, with 3 Y at 2.26 to 2.36 Å, 4 O at 2.75 to 2.91 Å and 1 Al at 2.88 Å. Those two atoms are 2.88 Å apart.", "point_group": "C1", "atoms_Å": {"Al#1": "0.000 0.000 0.000", "F#2": "-1.731 1.718 -1.530", "O#3": "1.184 -0.938 1.024", "O#4": "-0.888 -1.054 -1.224", "O#5": "1.131 1.002 -1.071", "O#6": "-0.901 1.179 1.149", "Y#7": "-2.620 2.666 0.321", "Y#8": "0.104 2.334 -2.731", "Y#9": "-2.496 -0.143 -2.767", "O#10": "-1.187 1.102 -4.158", "O#11": "-1.701 -1.696 1.432", "O#12": "-1.205 -0.973 4.070"}, "largest_force_left_eV/Å": 0.006}, "electrons_in_r²SCAN": {"net_spin_μB": 1, "moments_in_the_atoms'_spheres_μB": {"Y#9": 0.18}, "least_gap_within_one_spin_at_the_k_point_eV": 1.24, "energies_of_other_net_spins_above_it_unrelaxed_eV": {"3 μB": 4.84}}, "top_of_the_host's_phonon_bands_in_r²SCAN": "619 cm⁻¹, from the force constants of a perfect cell of 160 sites. Those lack the long-range field of the longest longitudinal optical waves, which may lie higher, or in a gap. Without that field a gap among the optical bands can also close, and a mode in it then isn't listed.", "local_modes": [{"r²SCAN_wavenumber_cm⁻¹": 653, "degeneracy": 1, "lies": "6% above the host's phonon bands, but so near them that the longest longitudinal optical waves, which the cell lacks, may reach it", "motion": "It mainly stretches O#3–Al#1.", "shares_of_its_kinetic_energy": {"O#3": 0.35, "Al#1": 0.18, "O#11": 0.15, "O#12": 0.03}, "moves_for_a_longest_of_1": {"Al#1": "-0.36 0.19 -0.39", "O#3": "0.61 -0.52 0.61", "O#4": "0.11 0.04 0.05", "O#5": "0.10 0.02 0.01", "O#6": "-0.01 0.00 0.14", "O#10": "0.02 -0.01 -0.08", "O#11": "0.30 0.16 0.58", "O#12": "-0.02 -0.08 -0.26"}, "changes_of_bonds_with_those_moves": {"Al#1–O#3": 1.55, "Al#1–O#4": -0.43}, "isotopes_in_r²SCAN": [{"change": "¹⁸O in place of ¹⁶O at O#3", "wavenumber_cm⁻¹": 646, "shift_cm⁻¹": -7.1}], "by_method_cm⁻¹": {"r²SCAN": 653, "HSE06": 648, "PBEsol": 621, "RPBE": 639}, "methods'_range_as_%_of_their_mean": 5.0}, {"r²SCAN_wavenumber_cm⁻¹": 638, "degeneracy": 1, "lies": "3% above the host's phonon bands, but so near them that the longest longitudinal optical waves, which the cell lacks, may reach it", "motion": "It's mostly a motion of other atoms, with under a tenth of its kinetic energy on Al#1 and F#2.", "shares_of_its_kinetic_energy": {"O#11": 0.3, "O#3": 0.17, "O#12": 0.09, "Al#1": 0.07, "O#5": 0.07, "O#4": 0.04}, "moves_for_a_longest_of_1": {"Al#1": "-0.27 0.23 0.10", "F#2": "0.01 -0.01 -0.07", "O#3": "0.55 -0.40 0.31", "O#4": "-0.19 -0.26 -0.14", "O#5": "0.30 0.23 -0.29", "O#6": "0.06 0.03 -0.07", "O#10": "0.06 -0.05 0.02", "O#11": "-0.27 -0.52 -0.81", "O#12": "0.32 0.04 0.44"}, "changes_of_bonds_with_those_moves": {"Al#1–O#3": 0.98, "Al#1–O#4": 0.4, "Al#1–O#5": 0.57, "Al#1–O#6": -0.39}, "by_method_cm⁻¹": {"r²SCAN": 638, "HSE06": 634, "PBEsol": 608, "RPBE": 625}, "methods'_range_as_%_of_their_mean": 4.8}], "light_atoms_in_r²SCAN": [{"atom": "Al#1", "neighbours_Å": {"O#3": 1.825, "O#4": 1.843, "O#5": 1.852, "O#6": 1.877}, "principal_axes": [{"axis": "0.62 -0.09 0.78", "force_constant_eV/Å²": 21.3, "own_wavenumber_cm⁻¹": 463, "quartiles_cm⁻¹": [270, 440, 580]}, {"axis": "-0.33 0.87 0.36", "force_constant_eV/Å²": 18.5, "own_wavenumber_cm⁻¹": 432, "quartiles_cm⁻¹": [250, 460, 520]}, {"axis": "0.71 0.48 -0.51", "force_constant_eV/Å²": 16.0, "own_wavenumber_cm⁻¹": 401, "quartiles_cm⁻¹": [210, 380, 490]}]}, {"atom": "F#2", "neighbours_Å": {"Y#7": 2.261, "Y#8": 2.277, "Y#9": 2.362, "O#10": 2.754}, "principal_axes": [{"axis": "-0.44 0.31 0.84", "force_constant_eV/Å²": 11.0, "own_wavenumber_cm⁻¹": 398, "quartiles_cm⁻¹": [350, 400, 430]}, {"axis": "-0.65 -0.76 -0.06", "force_constant_eV/Å²": 5.2, "own_wavenumber_cm⁻¹": 273, "quartiles_cm⁻¹": [260, 270, 280]}, {"axis": "-0.62 0.57 -0.54", "force_constant_eV/Å²": 2.94, "own_wavenumber_cm⁻¹": 205, "quartiles_cm⁻¹": [170, 180, 190]}]}], "bonds_by_method_Å": {"mean from Al#1 to O#3, O#4, O#5 and O#6": {"r²SCAN": 1.849, "HSE06": 1.853, "PBEsol": 1.868, "RPBE": 1.863}, "mean from F#2 to Y#7 and Y#8": {"r²SCAN": 2.269, "HSE06": 2.274, "PBEsol": 2.272, "RPBE": 2.277}}, "host_crystal": {"primitive_cell_Å": ["5.3045 5.3045 5.3045", "5.3045 -5.3045 -5.3045", "-5.3045 5.3045 -5.3045"], "supercell_matrices": {"80 sites": [[1, 0, 1], [0, 1, 1], [-1, -1, 0]]}}, "run_times": ["r²SCAN relaxation, force constants and local modes, in VASP, in the small cell (80 atoms): 7,770 s on 32 vCPUs (AMD EPYC).", "HSE06 relaxation and displacements, in VASP, in the small cell (80 atoms): 8,085 s on 32 vCPUs (AMD EPYC).", "PBEsol relaxation and displacements, in VASP, in the small cell (80 atoms): 1,149 s on 16 vCPUs (AMD EPYC).", "RPBE relaxation and displacements, in VASP, in the small cell (80 atoms): 1,291 s on 16 vCPUs (AMD EPYC).", "r²SCAN single point at another spin, in VASP, in the small cell (80 atoms): 358 s on 16 vCPUs (Intel Xeon)."]}